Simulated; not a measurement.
{"property": "segregation of a dopant, solute or vacancy to a planar fault", "host": "Al3Sc", "host_structure": "L1₂", "fault": "coherent twin boundary on (1 1 1)", "guest": "Cr on a site of Sc", "series": ["Guests on sites of Sc at the coherent twin boundary on (1 1 1) in L1₂ Al3Sc"], "definition": "A segregation energy is that of the cell with the guest at a site, less that with it at the reference, 7.1 Å from the fault's middle. A negative one means that the fault binds the guest. The crystal is mirrored across the boundary.", "method": "r²SCAN, with plane waves and PAW, in a fixed periodic cell of 168 sites, in which the faults lie 16 Å apart and the guest 10.0 Å from its images. The learned potential PET-MAD, which knows no charge, relaxed 12 starts, with the guest or its neighbours pushed off each site. r²SCAN relaxed every atom, from each ideal site, keeping each start's symmetry. The plane waves faded out smoothly about a cutoff of 480 eV, with Gaussian smearing of 0.2 eV, and energies are taken to zero width. It was relaxed on 3×3×1 k-points, and its energy is on 7×7×2. The DFT code's search for lower electronic states ran on each final structure, on the coarser mesh, and included magnetic ones. PBEsol and RPBE repeated the main sites as single points on r²SCAN's structures, at 390 and 390 eV. The structures were scaled by 0.996 for PBEsol and 1.013 for RPBE, which brings the pure host to that functional's own volume. There is no spin–orbit coupling, and no vibration or temperature. Neighbours are listed out to 3.53 Å, or to 1.22 times the nearest one's distance if that is more.", "known_errors": "These segregation energies haven't been checked against measurements. Wider or longer cells, or denser k-meshes, moved the energies of ten substitutional solutes in nonmagnetic elemental metals by 0.005 eV (5%) on average, and at most by 0.02. Larger cells weren't tried in compounds. A search with three times the starts and no symmetry changed one of 13 cases drawn at random, none of them an interstitial, by over 0.01 eV. That was Ni in TiN, by 0.06, which can leave its site in several directions. A metal's expansion is an estimate, corrected by the finer mesh's stress and a guessed stiffness, and can differ by 0.05 Å from its relaxed structure's.", "doubts": ["Some of these results are doubtful; see the notes after them."], "segregation_energy_on_the_site_nearest_the_fault's_middle_eV": {"r2SCAN": -0.038, "PBEsol": -0.018, "RPBE": -0.016}, "agreement": "The methods agree on the sign. They span 0.022, or 92% of their mean size.", "lowest_site_near_the_fault": {"height_ang": -2.33, "segregation_energy_eV": {"r2SCAN": -0.089, "PBEsol": -0.085, "RPBE": -0.079}}, "sites": [{"height_ang": 0.0, "segregation_energy_eV": {"r2SCAN": -0.038, "PBEsol": -0.018, "RPBE": -0.016}, "r2SCAN": {"without_the_guest": {"neighbours_ang": "6 Al at 2.878, 6 Al at 2.891", "bader_charge_e": 1.27}, "neighbours_ang": "6 Al at 2.813, 6 Al at 2.837", "move_off_the_site_ang": 0.0, "bader_charge_e": 0.2, "moment_muB": 3.17, "segregation_on_the_coarser_mesh_eV": -0.013}}, {"height_ang": -2.33, "segregation_energy_eV": {"r2SCAN": -0.089, "PBEsol": -0.085, "RPBE": -0.079}, "r2SCAN": {"without_the_guest": {"neighbours_ang": "6 Al at 2.890, 3 Al at 2.898, 3 Al at 2.914", "bader_charge_e": 1.26}, "neighbours_ang": "3 Al at 2.782, 6 Al at 2.832, 3 Al at 2.893", "move_off_the_site_ang": 0.09, "bader_charge_e": 0.17, "moment_muB": 3.17, "segregation_on_the_coarser_mesh_eV": -0.076}}, {"height_ang": -4.69, "segregation_energy_eV": {"r2SCAN": 0.049}, "r2SCAN": {"without_the_guest": {"neighbours_ang": "3 Al at 2.878, 6 Al at 2.890, 3 Al at 2.896", "bader_charge_e": 1.26}, "neighbours_ang": "3 Al at 2.806, 6 Al at 2.837, 3 Al at 2.846", "move_off_the_site_ang": 0.02, "bader_charge_e": 0.21, "moment_muB": 3.12, "segregation_on_the_coarser_mesh_eV": 0.055}}, {"height_ang": -7.06, "role": "the reference", "stands_at_eV": 0.0, "r2SCAN": {"without_the_guest": {"neighbours_ang": "9 Al at 2.889, 3 Al at 2.893", "bader_charge_e": 1.26}, "neighbours_ang": "6 Al at 2.828, 6 Al at 2.836", "move_off_the_site_ang": 0.0, "bader_charge_e": 0.2, "moment_muB": 3.12}}], "change_in_the_fault's_energy_for_each_percent_of_those_sites_mJ_per_m2": {"about": "It's an estimate for dilute guests spread at random, with no segregation. One part sums the energies on the 3 atomic planes of Sc nearest the fault, and is uncertain by about 0.8, from the reference alone. The other is from the fault's own stress, as each per cent changes the lattice by −0.032%, taken as alike along all axes.", "r2SCAN": -0.6, "its_parts": {"from_the_sites": -1.2, "from_the_lattice": 0.6}}, "relaxation_volume_at_the_reference_from_the_cell's_pressure_r2SCAN_ang3": -6.6, "clean_fault_r2SCAN": {"energy_mJ_per_m2": 72.7, "expansion_along_the_normal_ang": -0.05, "volume_for_each_site_ang3": 17.02}, "perfect_crystal_r2SCAN": {"space_group": "Pm-3m (221)", "unstrained_cell_to_which_the_indices_refer": {"a_ang": 4.087, "b_ang": 4.087, "c_ang": 4.087, "alpha": 90.0, "beta": 90.0, "gamma": 90.0}, "bulk_modulus_at_fixed_shape_and_sites_GPa": 94}, "structures_r2SCAN": {"about": "The atoms are those nearest the guest, in Å from it, with z along the fault's normal.", "cell_ang": [[8.669, -5.005, 0.0], [0.0, 10.01, 0.0], [0.0, 0.0, 32.951]], "at_a_height_of_0.0_ang": ["Cr 0.000 0.000 0.000", "Al -1.418 -0.819 -2.288", "Al 0.000 1.637 -2.288", "Al 1.418 -0.819 -2.288", "Al 1.418 -0.819 2.288", "Al 0.000 1.637 2.288", "Al -1.418 -0.819 2.288", "Al 1.365 2.487 0.000", "Al 2.836 -0.061 0.000", "Al -1.471 -2.426 0.000", "Al 1.471 -2.426 0.000", "Al -2.836 -0.061 0.000", "Al -1.365 2.487 0.000", "Sc 2.920 1.686 -2.331", "Sc 2.920 1.686 2.331", "Sc 0.000 -3.372 -2.331", "Sc 0.000 -3.372 2.331", "Sc -2.920 1.686 -2.331", "Sc -2.920 1.686 2.331", "Al -4.226 -2.440 0.000", "Al 0.000 4.880 0.000", "Al 4.226 -2.440 0.000", "Al 1.442 0.833 -4.671", "Al 0.000 -1.665 -4.671", "Al -1.442 0.833 -4.671", "Al -1.442 0.833 4.671", "Al 0.000 -1.665 4.671", "Al 1.442 0.833 4.671", "Al 4.319 -0.825 -2.329", "Al -2.873 -3.328 -2.329"], "at_the_reference": ["Cr 0.000 0.000 0.000", "Al 1.416 0.817 2.307", "Al 0.000 -1.635 2.307", "Al -1.416 0.817 2.307", "Al -1.417 -0.818 -2.307", "Al 0.000 1.637 -2.307", "Al 1.417 -0.818 -2.307", "Al 2.836 -0.001 0.000", "Al 1.417 2.456 0.000", "Al 1.419 -2.455 0.000", "Al -1.419 -2.455 0.000", "Al -1.417 2.456 0.000", "Al -2.836 -0.001 0.000", "Sc 2.915 1.683 -2.360", "Sc 0.000 -3.366 -2.360", "Sc -2.915 1.683 -2.360", "Sc -2.915 -1.683 2.369", "Sc 2.915 -1.683 2.369", "Sc 0.000 3.366 2.369", "Al -1.441 -0.832 4.687", "Al 0.000 1.664 4.687", "Al 1.441 -0.832 4.687", "Al 1.444 0.834 -4.696", "Al 0.000 -1.667 -4.696", "Al -1.444 0.834 -4.696", "Al 4.320 -0.830 -2.346", "Al -2.879 -3.326 -2.346", "Al -1.441 4.157 -2.346", "Al 1.441 4.157 -2.346", "Al 2.879 -3.326 -2.346"]}, "notes_on_the_results": {"doubts": ["The two farthest sites differ by 0.049 eV, or 55% of the largest energy near the fault, so the reference is that uncertain."]}, "run_times": ["r²SCAN relaxation of the perfect crystal, in the DFT code (4 atoms): 14 s on 8 vCPUs (AMD EPYC).", "a search of a boundary's structures on the learned potential PET-MAD (56 atoms): 54 s on 16 vCPUs (AMD EPYC).", "r²SCAN relaxation of a fault, with single points of it and of the perfect crystal, in the DFT code (56 atoms): 358 s on 16 vCPUs (AMD EPYC).", "a search of a guest's sites and forms on the learned potential PET-MAD (168 atoms): 46 s on 16 vCPUs (AMD EPYC).", "r²SCAN runs of the wide cell without a guest, in the DFT code, 2 runs (168 atoms): 114 to 147 s each on 16 vCPUs (AMD EPYC, Intel Xeon).", "r²SCAN relaxation and single point of a guest at one site, in the DFT code, 4 runs (168 atoms): 434 to 876 s each on 32 vCPUs (AMD EPYC, AMD EPYC 9755).", "PBEsol search for the perfect crystal's volume, in the DFT code (4 atoms): 5 s on 8 vCPUs (AMD EPYC).", "PBEsol single points on r²SCAN's structures, in the DFT code, 3 runs (168 atoms): 550 to 1,248 s each on 16 vCPUs (AMD EPYC 9755, Intel Xeon Platinum 8488C).", "RPBE search for the perfect crystal's volume, in the DFT code (4 atoms): 6 s on 8 vCPUs (AMD EPYC).", "RPBE single points on r²SCAN's structures, in the DFT code, 3 runs (168 atoms): 307 to 612 s each on 16 vCPUs (AMD EPYC, AMD EPYC 9755, Intel Xeon 6975P-C)."]}